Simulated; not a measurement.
{"formula": "Au(AsF6)2", "space_group": "P-1", "property": "Bader charges", "method": {"name": "r²SCAN+rVV10, with Bader's analysis of the density", "program": "our DFT code", "known_error": "In our tests on over 100 crystals, our DFT code's and VASP's mean charges of an element differed by 0.01 e in the median, and by about 0.3 e at most, in perchlorates, where our DFT code's match a calculation with all the electrons."}, "notes": ["A Bader charge is not an oxidation state: in a salt it's usually smaller, and in an alloy it also counts how the atoms share the space.", "Our own script averages the atoms' charges, and gives any maximum of the density on a bond between two like atoms of a non-metal or metalloid to those atoms.", "The values leave out spin–orbit coupling.", "The remaining notes are on the crystal's structure and ground state.", "Without a U, the gap in r²SCAN+rVV10 of a compound with moments on an open d shell can be several times too narrow.", "With spin–orbit coupling a gap in r²SCAN+rVV10 is usually too narrow, so it needn't be nearer the real one than the gap without.", "r²SCAN+rVV10 can choose the wrong magnetic order, or give one to a crystal that really has none."], "caution": "The crystal's structure or ground state is in some doubt; see the notes after the results.", "values": {"mean_charges_e": {"Au": 1.32, "As": 3.24, "F": -0.65}, "mean_basin_volumes_Å3": {"Au": 18.1, "As": 5.2, "F": 13.8}}, "structure": {"cell": {"a": 5.063, "b": 5.093, "c": 8.303, "alpha": 76.29, "beta": 88.09, "gamma": 69.66}, "sites": [["Au", "1a", 0, 0, 0], ["As", "2i", 0.2457, 0.5325, 0.7307], ["F", "2i", 0.103, 0.2685, 0.2621], ["F", "2i", 0.1764, 0.2999, 0.6371], ["F", "2i", 0.2129, 0.2997, 0.9349], ["F", "2i", 0.2948, 0.7603, 0.5586], ["F", "2i", 0.3173, 0.744, 0.8645], ["F", "2i", 0.4003, 0.6683, 0.2375]], "relaxed_in": "r²SCAN+rVV10", "starting_structure": "a guess, made by putting other elements into another crystal's structure, and relaxing or resizing it with learned potentials"}, "ground_state": {"method": "r²SCAN+rVV10", "program": "our DFT code", "energy_above_hull_meV_per_atom": 0, "magnetic_order": "antiferromagnetic"}, "notes_on_the_results": {"notes": ["The remaining notes are on the crystal's structure and ground state.", "The ground state's band edges weren't searched for again with spin–orbit coupling, so its gap with that may be too wide."]}, "run_times": {"this_property": ["Our DFT code, r²SCAN+rVV10 single point with Bader charges (30 atoms, 112 k-points, spin-polarised): 74 s on 16 vCPUs (AMD EPYC)."]}}